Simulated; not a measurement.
{"material": "R-3c LaAlO₃(11-20) on Pnma YAlO₃(001)", "family": "junctions of semiconductors and insulators", "design": {"substrate": "YAlO3", "film": "LaAlO3", "fit": 1}, "method": "One abrupt interface between two stoichiometric slabs in vacuum, at 0 K, with the film strained to the substrate. Indices are on the axes of each space group's standard setting. Each crystal was relaxed beforehand in r²SCAN+rVV10 in VASP. The learned potential PET-MAD ranked its faces and endings, and with D3 chose the arrangement, and but for magnetic metals and some other magnets set the film's thinning and inner displacements and each slab's far face, which DFT holds as they are. r²SCAN+rVV10 in our DFT code (PAW, 480 eV, dipole correction) relaxed up to 6 Å on each side of the interface, and the same atoms of each slab alone, for up to three pairs of endings. The values are those of the pair with the highest work of separation less the cost of its two cuts, which is the potential's less what the bare slabs gain in DFT. Band edges are those of the unstrained bulk crystals in HSE06, plus any spin–orbit shift from r²SCAN in VASP, lined up by the atoms' potentials in each slab's middle, and followed to the interface along any field there.", "check_against_measurements": {"summary": "The valence offsets were compared with published measurements on 103 pairs, whatever face was measured, and the conduction offsets on 40, many of them derived from measured gaps. They were 0.91 and 0.93 eV off (root mean square). Half of the valence offsets were within 0.38 eV, but 19 missed by over 1 eV, and the worst by 3.9 eV. Sorted afterwards, those with a face that is said to be made neutral by a partly filled plane, or with a warning of a field, did no better than predicting no change, and those with a gap of over 6 eV were about 1.2 eV off. The work and the dipole are unchecked. About a fifth of the library was added after this comparison: most of its magnets, ordered alloys and semimetals, every crystal of over 24 atoms, and those with Pr, Nd or a noble gas.", "properties": {"valence offset": {"bar": "missed, with a mean error in a change of 0.92 eV, against a bar of 0.35 and 1.76 for predicting no change", "least_change_taken_as_resolved": "0.95 eV"}, "conduction offset": {"bar": "missed, with a mean error in a change of 0.70 eV, against a bar of 0.35 and 1.42 for predicting no change", "least_change_taken_as_resolved": "0.95 eV"}}}, "warnings": ["Nothing tests how far the two crystals would react in time, or whether this interface could be grown. Other faces, endings or oxygen contents can give very different values."], "caution": "Some of these results are doubtful; see the notes after them.", "substrate": {"formula": "YAlO3", "space_group": "Pnma", "lattice_lengths_A": [5.308, 7.359, 5.168], "face": "(001)", "cells_in_the_ending": 1, "outer_planes_before_relaxing": "O₂, O at 0.6 Å, Y₂Al₂ at 1.1 Å, O at 1.5 Å", "on_the_relaxed_bare_face": "each element's outermost atom lies at a depth of 0.0 Å for O, 0.8 Å for Y and 1.0 Å for Al", "hse06_gap_eV": 7.36, "r2scan_rvv10_gap_without_spin_orbit_coupling_eV": 6.24, "spin_orbit_coupling_included": true, "bare_ionisation_energy_eV": 7.68, "bare_electron_affinity_eV": 0.32}, "film": {"formula": "LaAlO3", "space_group": "R-3c", "lattice_lengths_A": [5.35, 5.35, 13.066], "face": "(11-20)", "cells_in_the_ending": 1, "outer_planes_before_relaxing": "O₂, La₂Al₂O at 1.4 Å, O at 1.6 Å, O₄ at 2.8 Å (the cut goes through a plane of O₄, and leaves it partly filled, with O₂)", "on_the_relaxed_bare_face": "each element's outermost atom lies at a depth of 0.0 Å for O, 0.9 Å for La and 1.1 Å for Al", "note": "The lattice lengths are the unstrained crystal's, and the bare levels the strained film's.", "hse06_gap_eV": 5.24, "r2scan_rvv10_gap_without_spin_orbit_coupling_eV": 4.34, "spin_orbit_coupling_included": true, "bare_ionisation_energy_eV": 7.56, "bare_electron_affinity_eV": 2.32}, "fit": "1 cell of LaAlO₃(11-20) on 1 of YAlO₃(001), with [1-10-1] along [100], in 39.1 Å² and 140 atoms; the film is strained by −0.6% and −2.6% in the plane and +1.1% along its normal", "values": {"valence_offset_eV": 0.09, "conduction_offset_eV": -2.02, "work_of_separation_J_per_m2": 3.89, "shortest_distance_across_A": 1.87, "interface_dipole_eV": -0.03, "alignment": "between types I and II, as the two valence edges are nearly level"}, "standard_errors": {"work_of_separation_J_per_m2": 0.03, "valence_offset_eV": 0.02, "conduction_offset_eV": 0.02, "interface_dipole_eV": 0.19}, "definitions": {"valence_offset_eV": "The film's valence edge less the substrate's.", "conduction_offset_eV": "The film's conduction edge less the substrate's.", "work_of_separation_J_per_m2": "The energy to part the interface into two relaxed slabs, with the film still strained.", "shortest_distance_across_A": "The shortest distance between an atom of the substrate and one of the film.", "interface_dipole_eV": "How far joining raises the film's levels against the substrate's, from where a common vacuum level puts them.", "standard_errors": "Rough allowances for tied endings, a field in a slab, charge in r²SCAN's bands or a semimetal's gap on the k-mesh. They aren't statistical, and leave out the method's own error."}, "search": ["the learned potential PET-MAD, with D3's dispersion, relaxed 96 placings of 6 pairs of endings, and has a work of separation of 3.98 J/m² for this one", "YAlO₃ ends, before relaxing and in one cell of its face, in O₂, O at 0.6 Å, Y₂Al₂ at 1.1 Å, O at 1.5 Å", "LaAlO₃ ends, before relaxing and in one cell of its face, in O₂, La₂Al₂O at 1.4 Å, O at 1.6 Å, O₄ at 2.8 Å (the cut goes through a plane of O₄, and leaves it partly filled, with O₂)"], "other_endings": ["in the same DFT with LaAlO₃ ending in another arrangement of the same planes, which ranks 0.01 J/m² behind: valence offset +0.10 eV, conduction offset −2.01 eV, dipole +0.17 eV and work of separation 3.82 J/m², with a bare ionisation energy of 7.75 eV for LaAlO₃ and O–Al nearest across (its joined cell's furthest atom, of O, moved 2.60 Å; less sure, for a rearranged joined cell)", "in the same DFT with YAlO₃ ending in O, O at 0.5 Å, O at 1.1 Å, Y₂Al₂ at 1.5 Å (the cut goes through a plane of O₂, and leaves it partly filled, with O) and LaAlO₃ ending in O₂, La₂Al₂O at 1.2 Å, O at 1.4 Å, O₄ at 2.6 Å (the cut goes through a plane of O₄, and leaves it partly filled, with O₂), which ranks 0.03 J/m² behind: valence offset +0.13 eV, conduction offset −1.98 eV, dipole −0.40 eV and work of separation 3.88 J/m², with a bare ionisation energy of 8.20 eV for YAlO₃, a bare ionisation energy of 7.68 eV for LaAlO₃ and Al–O nearest across (its joined cell's furthest atom, of O, moved 0.32 Å)", "another pair of endings ties with the first, in this ranking or in the potential's alone, so its values could have come first"], "bonding": "shortest distance across 1.87 Å (O–Al, the film's atom first); contacts within 1.17 times their covalent radii and 0.7 Å of both atoms' shortest: O–Al 5.1 per nm² at 1.87–1.88 Å, Al–O 5.1 per nm² at 1.93 Å, O–Y 10.2 per nm² at 2.35–2.84 Å, La–O 10.2 per nm² at 2.36–3.11 Å", "structure": {"cell_A": [[5.308, 0.0, 0.0], [0.0, 7.359, 0.0], [0.0, 0.0, 50.4]], "symbols": "O O O Y Al Al Y O O O O O O Y Al Al Y O O O O O O Y Al Al Y O O O O O O Y Al Al Y O O O O O O Y Al Al Y O O O O O O Y Al Al Y O O O O O O Y Al Al Y O O O O O O La La Al Al O O O O O O La La Al Al O O O O O O La La Al Al O O O O O O La La Al Al O O O O O O La La Al Al O O O O O O La La Al Al O O O O O O La La Al Al O O O", "substrate_atoms": 70, "positions_from_the_learned_potential_A": [[1.72, 3.55, 7.04], [1.72, 0.13, 7.04], [0.02, 5.52, 7.58], [2.77, 1.84, 7.87], [0.16, 7.31, 8.0], [0.16, 3.72, 8.0], [2.43, 5.52, 7.84], [5.1, 1.84, 8.07], [3.79, 3.95, 8.96], [3.79, 7.08, 8.96], [1.08, 3.96, 9.55], [1.08, 7.08, 9.55], [2.51, 1.84, 10.09], [5.02, 5.52, 10.43], [2.66, 0.0, 10.52], [2.66, 3.68, 10.52], [0.25, 1.84, 10.57], [2.79, 5.52, 10.94], [4.21, 3.34, 11.59], [4.21, 0.34, 11.59], [1.57, 3.35, 12.06], [1.57, 0.33, 12.06], [0.11, 5.52, 12.68], [2.93, 1.84, 13.04], [0.0, 0.0, 13.1], [0.0, 3.68, 13.1], [2.38, 5.52, 13.17], [5.2, 1.84, 13.53], [3.75, 4.0, 14.17], [3.75, 7.04, 14.17], [1.1, 4.0, 14.62], [1.1, 7.04, 14.62], [2.54, 1.84, 15.26], [5.03, 5.52, 15.63], [2.65, 0.0, 15.69], [2.65, 3.68, 15.69], [0.28, 1.84, 15.75], [2.77, 5.52, 16.12], [4.21, 3.36, 16.75], [4.21, 0.32, 16.75], [1.56, 3.36, 17.21], [1.56, 0.32, 17.21], [0.11, 5.52, 17.84], [2.93, 1.84, 18.21], [0.0, 0.0, 18.27], [0.0, 3.68, 18.27], [2.38, 5.52, 18.33], [5.2, 1.84, 18.7], [3.75, 4.01, 19.34], [3.75, 7.03, 19.34], [1.1, 4.01, 19.79], [1.1, 7.03, 19.78], [2.54, 1.84, 20.41], [5.03, 5.52, 20.8], [2.65, 0.0, 20.85], [2.65, 3.68, 20.86], [0.27, 1.84, 20.93], [2.77, 5.52, 21.31], [4.2, 3.38, 21.92], [4.2, 0.3, 21.93], [1.56, 3.35, 22.35], [1.56, 0.34, 22.34], [0.13, 5.52, 23.03], [2.89, 1.84, 23.43], [0.02, 0.01, 23.41], [0.02, 3.68, 23.42], [2.45, 5.52, 23.54], [5.19, 1.84, 23.77], [3.81, 3.93, 24.58], [3.82, 7.11, 24.6], [0.95, 3.66, 43.36], [0.96, 0.02, 43.33], [2.81, 5.52, 42.58], [5.3, 5.52, 42.38], [5.31, 1.85, 42.34], [2.44, 3.71, 42.28], [2.46, 7.34, 42.26], [2.76, 1.85, 42.41], [3.97, 7.31, 41.08], [1.35, 3.77, 40.84], [3.94, 3.73, 41.03], [1.39, 7.28, 40.8], [5.28, 1.84, 39.73], [2.63, 1.85, 39.61], [2.65, 5.51, 39.56], [5.26, 0.01, 39.61], [5.27, 3.68, 39.61], [5.23, 5.52, 39.49], [1.29, 3.6, 38.25], [3.88, 0.1, 38.32], [1.22, 0.08, 38.17], [3.95, 3.59, 38.24], [2.62, 5.52, 37.05], [5.27, 5.52, 36.92], [5.27, 1.84, 36.89], [2.62, 3.68, 36.9], [2.62, 0.0, 36.9], [2.62, 1.84, 36.76], [4.0, 7.27, 35.61], [1.23, 3.77, 35.61], [3.88, 3.77, 35.49], [1.35, 7.27, 35.49], [5.27, 1.84, 34.34], [2.62, 1.84, 34.21], [2.62, 5.52, 34.19], [5.27, 0.0, 34.2], [5.27, 3.68, 34.2], [5.27, 5.52, 34.06], [1.35, 3.59, 32.91], [3.88, 0.09, 32.91], [1.23, 0.09, 32.79], [4.0, 3.59, 32.79], [2.62, 5.52, 31.64], [5.27, 5.52, 31.51], [5.27, 1.84, 31.48], [2.62, 3.68, 31.5], [2.62, 0.0, 31.5], [2.62, 1.84, 31.35], [3.97, 7.26, 30.16], [1.25, 3.78, 30.19], [3.9, 3.79, 30.1], [1.32, 7.26, 30.12], [5.25, 1.84, 28.98], [2.63, 1.84, 28.84], [2.61, 5.52, 28.8], [5.28, 0.01, 28.8], [5.27, 3.67, 28.8], [5.28, 5.52, 28.63], [1.34, 3.52, 27.5], [3.96, 0.15, 27.41], [1.31, 0.16, 27.46], [3.98, 3.53, 27.38], [2.63, 5.52, 26.34], [5.2, 5.53, 26.14], [0.01, 1.84, 26.14], [2.6, 3.69, 26.07], [2.6, 7.35, 26.07], [2.63, 1.84, 25.76], [1.18, 3.92, 24.87], [1.19, 7.12, 24.85]], "relaxed_positions_A": [[1.72, 3.55, 7.04], [1.72, 0.13, 7.04], [0.02, 5.52, 7.58], [2.77, 1.84, 7.87], [0.16, 7.31, 8.0], [0.16, 3.72, 8.0], [2.43, 5.52, 7.84], [5.1, 1.84, 8.07], [3.79, 3.95, 8.96], [3.79, 7.08, 8.96], [1.08, 3.96, 9.55], [1.08, 7.08, 9.55], [2.51, 1.84, 10.09], [5.02, 5.52, 10.43], [2.66, 0.0, 10.52], [2.66, 3.68, 10.52], [0.25, 1.84, 10.57], [2.79, 5.52, 10.94], [4.21, 3.34, 11.59], [4.21, 0.34, 11.59], [1.57, 3.35, 12.06], [1.57, 0.33, 12.06], [0.11, 5.52, 12.68], [2.93, 1.84, 13.04], [0.0, 0.0, 13.1], [0.0, 3.68, 13.1], [2.38, 5.52, 13.17], [5.2, 1.84, 13.53], [3.75, 4.0, 14.17], [3.75, 7.04, 14.17], [1.1, 4.0, 14.62], [1.1, 7.04, 14.62], [2.54, 1.84, 15.26], [5.03, 5.52, 15.63], [2.65, 0.0, 15.69], [2.65, 3.68, 15.69], [0.28, 1.84, 15.75], [2.77, 5.52, 16.12], [4.21, 3.36, 16.75], [4.21, 0.32, 16.75], [1.56, 3.36, 17.21], [1.56, 0.32, 17.21], [0.11, 5.52, 17.84], [2.93, 1.84, 18.21], [0.0, 0.0, 18.27], [0.0, 3.68, 18.27], [2.38, 5.52, 18.33], [5.2, 1.84, 18.7], [3.75, 4.01, 19.34], [3.76, 7.03, 19.34], [1.1, 4.0, 19.79], [1.1, 7.03, 19.79], [2.55, 1.84, 20.42], [5.03, 5.52, 20.8], [2.65, 0.0, 20.86], [2.65, 3.68, 20.86], [0.27, 1.84, 20.93], [2.76, 5.52, 21.31], [4.2, 3.38, 21.93], [4.2, 0.3, 21.94], [1.56, 3.35, 22.35], [1.56, 0.33, 22.35], [0.12, 5.52, 23.04], [2.89, 1.84, 23.43], [0.02, 0.0, 23.42], [0.02, 3.68, 23.42], [2.45, 5.52, 23.54], [5.2, 1.84, 23.78], [3.81, 3.93, 24.6], [3.83, 7.11, 24.61], [0.95, 3.66, 43.4], [0.96, 0.02, 43.37], [2.81, 5.51, 42.61], [5.3, 5.52, 42.42], [5.3, 1.84, 42.37], [2.44, 3.7, 42.31], [2.46, 7.33, 42.3], [2.76, 1.84, 42.44], [3.97, 7.31, 41.12], [1.35, 3.77, 40.87], [3.94, 3.73, 41.06], [1.39, 7.28, 40.83], [5.28, 1.84, 39.76], [2.63, 1.85, 39.64], [2.65, 5.51, 39.6], [5.26, 0.0, 39.64], [5.27, 3.68, 39.64], [5.23, 5.52, 39.52], [1.29, 3.6, 38.28], [3.88, 0.1, 38.35], [1.22, 0.08, 38.2], [3.95, 3.59, 38.28], [2.62, 5.52, 37.08], [5.27, 5.52, 36.95], [5.27, 1.84, 36.93], [2.62, 3.68, 36.94], [2.62, 0.0, 36.94], [2.62, 1.84, 36.8], [4.0, 7.27, 35.65], [1.23, 3.77, 35.65], [3.88, 3.77, 35.53], [1.35, 7.27, 35.53], [5.27, 1.84, 34.38], [2.62, 1.84, 34.25], [2.62, 5.52, 34.22], [5.27, 0.0, 34.24], [5.27, 3.68, 34.23], [5.27, 5.52, 34.09], [1.35, 3.59, 32.94], [3.88, 0.09, 32.94], [1.23, 0.09, 32.82], [4.0, 3.59, 32.82], [2.62, 5.52, 31.67], [5.27, 5.52, 31.54], [5.27, 1.84, 31.52], [2.62, 3.68, 31.53], [2.62, 0.0, 31.53], [2.62, 1.84, 31.39], [3.97, 7.25, 30.2], [1.24, 3.79, 30.22], [3.9, 3.79, 30.12], [1.31, 7.25, 30.15], [5.26, 1.84, 29.02], [2.63, 1.84, 28.85], [2.6, 5.52, 28.82], [5.28, 0.01, 28.82], [5.27, 3.67, 28.82], [5.27, 5.52, 28.64], [1.35, 3.52, 27.52], [3.95, 0.15, 27.44], [1.32, 0.17, 27.48], [3.98, 3.52, 27.4], [2.63, 5.52, 26.37], [5.2, 5.52, 26.14], [0.01, 1.84, 26.14], [2.6, 3.69, 26.08], [2.6, 7.35, 26.08], [2.64, 1.84, 25.77], [1.18, 3.92, 24.88], [1.19, 7.11, 24.86]], "largest_force_eV_per_A": 0.04}, "notes_on_the_results": {"warnings": ["LaAlO₃'s bare levels, and so the dipole, are those of its partly filled plane, and may be far from a real surface's. So may the line-up, where the crystals hardly bond."]}, "run_times": ["structure search with the learned potential PET-MAD and D3 (140 atoms): 577 s on 16 vCPUs (Intel Xeon).", "r²SCAN+rVV10 potentials and edges of a bulk crystal in our DFT code, 2 runs (10 to 20 atoms): 9 to 11 s each on 16 vCPUs (AMD EPYC, Intel Xeon).", "HSE06 band edges of a bulk crystal in our DFT code, 2 runs (10 to 20 atoms): 6 to 8 s each on 16 vCPUs (AMD EPYC).", "r²SCAN+rVV10 relaxation of a slab in our DFT code, 8 runs (70 to 140 atoms): 31 to 351 s each on 16 vCPUs (AMD EPYC, Intel Xeon).", "r²SCAN+rVV10 single point of a slab in our DFT code, 8 runs (70 to 140 atoms): 20 to 164 s each on 16 vCPUs (AMD EPYC, Intel Xeon)."]}